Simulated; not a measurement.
{"series": "The size of an interstitial P in crystals with a gap, at the charge +1", "what_changes": "the host", "about": "These values are gathered from the members' own records, and the series may have further members that aren't given here. A pair of members is compared in the methods that have both. The methods disagree on it if two put it in opposite orders, each by more than any stated margin, and it's otherwise too close to tell if one is within that margin. Signs are counted likewise. A percentage is null where the mean size is within the margin. Agreement between methods doesn't show that they're right.", "quantities": [{"quantity": "the relaxation volume with the Fermi level tied to the conduction band's edge, in Å³", "methods_and_checks": ["Plane-wave PAW DFT, from supercells' stresses, with each method on its own lattice. Against measurements, and as a share of their mean size, HSE06 missed the volumes of 12 dopants in Si, Ge, GaAs and diamond by 20% on average, the pressure shifts of 16 levels in Si, Ge, GaAs and InP by 19%, and the traceless dipoles of 6 defects in Si and diamond by 26%, with every clear sign right. Most of those levels' shifts are largely the band's own. No other host was checked, and so no oxide or nitride."], "members": [{"member": "zinc-blende GaP", "HSE06": 20.0, "DD-r²SCAN": 20.7, "r²SCAN": 21.0}, {"member": "zinc-blende InP", "HSE06": 36.8, "DD-r²SCAN": 36.7, "r²SCAN": 36.7}], "agreement": {"margin": 0.7, "all methods": {"on_each_member's_sign": {"agree": 2, "disagree": 0}, "on_each_pair's_order": {"agree": 1, "disagree": 0}}, "DD-r²SCAN against HSE06": {"on_each_member's_sign": {"agree": 2, "disagree": 0}, "on_each_pair's_order": {"agree": 1, "disagree": 0}, "mean_difference": 0.3, "mean_absolute_difference_as_percent_of_the_mean_size": 1.4, "mean_absolute_difference_in_changes_between_members_as_percent_of_their_mean_size": 4.8}, "r²SCAN against HSE06": {"on_each_member's_sign": {"agree": 2, "disagree": 0}, "on_each_pair's_order": {"agree": 1, "disagree": 0}, "mean_difference": 0.45, "mean_absolute_difference_as_percent_of_the_mean_size": 1.9, "mean_absolute_difference_in_changes_between_members_as_percent_of_their_mean_size": 6.5}}}]}